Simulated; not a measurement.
{"formula": "Ba2TaAs3", "space_group": "Cmcm", "property": "orbital make-up of the electronic states", "method": {"name": "r²SCAN+rVV10, with Löwdin's projections of the states", "program": "our DFT code", "known_error": "In our tests on 61 crystals, our DFT code and VASP agreed within 0.05 eV on a centre and 1 point on a share nine times in ten, but another choice of orbitals often changes a share by 10 to 60% of itself, and typically moves a centre by 0.1 eV, or by 0.3 for an early metal's d and 0.7 for a metal's p."}, "notes": ["Our DFT code projects the states on free atoms' orbitals, made orthogonal by Löwdin's method, and our own script averages over energy, so counts and shares are approximate.", "A shell's centre is the mean energy of the middle 80% of its filled states, over all its element's atoms, and its marks are the means around their 10% and 90% points. Its count includes its share of the bonds, so a formally empty shell has one too.", "Energies are from the Fermi level, and states are counted down to −17 eV. A shell may have gaps between its marks, so its centre is a mean and needn't be a level. Weight in a distant band can pull a mark far out, and the centre too.", "Densities of states are of both spins, and are converged to about 5%, except beside narrow peaks and in dips. Those at the Fermi level are averaged over about 0.1 eV, so beside a steep edge they take in its tail.", "The rest of the states lies in shells that aren't named, such as most elements' outer s, or in no orbital, as between the atoms. Most metals' empty p shells aren't projected on, so their neighbours' counts and shares take in part of that weight.", "The empty d shell of Ba is projected on for the shares, and not for the counts.", "The d shell of Ba is wide enough to take in part of the neighbours' states, so its weight at the Fermi level can be too high.", "These states are calculated without spin–orbit coupling, which would split Ba 5p and Ta 5d."], "values": {"filled_shells": {"Ba 5p": {"electrons_per_atom": 6.0, "centre_eV": -14.08, "lower_mark_eV": -14.5, "upper_mark_eV": -13.2}, "Ta 5d": {"electrons_per_atom": 4.1, "centre_eV": -2.81, "lower_mark_eV": null, "upper_mark_eV": -0.7}, "As 4s": {"electrons_per_atom": 1.7, "centre_eV": -10.86, "lower_mark_eV": -12.8, "upper_mark_eV": -7.9}, "As 4p": {"electrons_per_atom": 4.1, "centre_eV": -2.92, "lower_mark_eV": -5.4, "upper_mark_eV": -1.5}}, "states_at_the_fermi_level_per_eV_per_atom": 0.31, "mean_states_per_eV_per_atom_in_ranges_from_the_fermi_level": {"−1.5 to 0 eV": 0.27, "−0.3 to 0 eV": 0.32, "0 to 0.3 eV": 0.24, "0 to 1.5 eV": 0.44}, "shares_at_the_fermi_level_percent": {"Ta 5d": 36, "Ba 5d": 31, "As 4p": 23, "As 4s": 2, "the rest": 7}, "states_at_the_fermi_level_per_eV_per_atom_of_its_element": {"Ba 5d": 0.3, "Ta 5d": 0.68, "As 4s": 0.013, "As 4p": 0.15}}, "structure": {"cell": {"a": 12.879, "b": 9.134, "c": 5.756}, "sites": [["Ba", "8g", 0.1458, 0.1691, 0.25], ["Ta", "4c", 0, 0.5843, 0.25], ["As", "4c", 0, 0.8534, 0.25], ["As", "8e", 0.3442, 0, 0]], "relaxed_in": "r²SCAN+rVV10", "starting_structure": "a guess, made by putting other elements into another crystal's structure, and relaxing or resizing it with learned potentials"}, "ground_state": {"method": "r²SCAN+rVV10", "program": "our DFT code", "energy_above_hull_meV_per_atom": 0, "magnetic_order": "none"}, "notes_on_the_results": {"notes": ["Part of Ta 5d lies far down, among the s bands, which pull its lower mark down to −7.6 eV, so that isn't given as a value.", "Within 1.5 eV of the Fermi level the density of states, per eV and atom and averaged over about 0.1 eV, is highest (0.84) at +1.35 eV. Within 1.5 eV of the Fermi level it is lowest (0.058) at −0.55 eV."]}, "run_times": {"this_property": ["Our DFT code, r²SCAN+rVV10 single point with density of states, 2 runs (12 atoms, 150 k-points, 972-point k-mesh for the density of states): 41 to 44 s each on 16 vCPUs (AMD EPYC).", "Of these, the runs added for the analysis of the shells (methods run: r²SCAN+rVV10) used 11 vCPU-minutes.", "Of these, the runs added for the analysis of the Fermi level (methods run: r²SCAN+rVV10) used 12 vCPU-minutes.", "A calculation may also rest on runs that weren't added for it."]}}